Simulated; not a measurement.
{"formula": "Ca6Cu3N5", "space_group": "P4_2mc", "property": "elastic stiffness", "method": {"name": "r²SCAN, from the stresses under strains of about 1% with the atoms relaxed, at 0 K", "program": "dft", "known_error": "In our tests of r²SCAN on semiconductors and insulators without moments, the bulk modulus was typically 6% from the measured one (167 crystals), and the shear modulus 4%, mostly too high (57)."}, "notes": ["The constants are the independent ones, in Voigt's notation, with x along a and y in the plane of a and b.", "The first three moduli are a polycrystal's, as Hill's means of Reuss's and Voigt's bounds, and they give the sound speeds and the Debye temperature. The hydrostatic bulk modulus is a single crystal's, in the limit of zero pressure. The minimum conductivity is Cahill's estimate of what vibrations alone would carry in the same solid fully disordered, at high temperature, and isn't the crystal's.", "An elastically stable crystal can still have unstable vibrations.", "The remaining notes are on the crystal's structure and ground state.", "The gap in r²SCAN is typically 20 to 30% too narrow, by our tests."], "structure": {"cell": {"a": 8.186, "c": 6.893}, "sites": [["Ca", "2a", 0, 0, 0], ["Ca", "2c", 0, 0.5, 0.0285], ["Ca", "8f", 0.2663, 0.3007, 0.7223], ["Cu", "2b", 0.5, 0.5, 0.4834], ["Cu", "4d", 0.3555, 0, 0.9435], ["N", "2c", 0, 0.5, 0.6535], ["N", "4d", 0.215, 0, 0.7359], ["N", "4e", 0.2795, 0.5, 0.9958]], "relaxed_in": "r²SCAN", "starting_structure": "a guess, made by putting other elements into another crystal's structure, and relaxing or resizing it with learned potentials"}, "values": {"bulk_modulus_GPa": 80.1, "shear_modulus_GPa": 35.3, "young_modulus_GPa": 92.3, "poisson_ratio": 0.31, "elastically_stable": true, "elastic_constants_GPa": {"C11": 165, "C12": 35.4, "C13": 50.1, "C33": 123, "C44": 28.0, "C66": 25.5}, "density_g_per_cm3": 3.6, "hydrostatic_bulk_modulus_GPa": 79.8, "bulk_modulus_bounds_GPa": [79.8, 80.4], "shear_modulus_bounds_GPa": [33.2, 37.4], "universal_anisotropy_index": 0.65, "bulk_over_shear_modulus": 2.27, "young_moduli_along_x_y_z_GPa": [143, 143, 97.9], "linear_compressibilities_along_x_y_z_per_TPa": [3.72, 3.72, 5.1], "longitudinal_sound_speed_km_per_s": 5.94, "transverse_sound_speed_km_per_s": 3.13, "mean_sound_speed_km_per_s": 3.5, "debye_temperature_K": 409, "minimum_lattice_thermal_conductivity_W_per_m_K": 1.0}, "ground_state": {"method": "r²SCAN", "program": "dft", "energy_above_hull_meV_per_atom": 12, "magnetic_order": "none"}, "run_times": {"this_property": ["r²SCAN relaxation in a fixed cell for the elastic constants, 5 runs (28 atoms, 48 k-points): from 12 s (3 steps) to 52 s (5 steps) on 16 vCPUs, summing to 2.9 min."]}}